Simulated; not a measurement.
{"material": "amorphous Si₄₉Ta₄₅Al₆ oxide", "family": "silicate, aluminate and oxynitride glasses", "design": {"Al": 6, "Mg": 0, "Sr": 0, "La": 0, "Y": 0, "Sc": 0, "Ta": 45, "Ti": 0, "nitrogen": 0}, "nominal_atomic_percent": {"Si": 15.34, "Ta": 14.09, "Al": 1.88, "O": 68.7}, "method": "One small cell of this glass, which a learned potential quenched from the melt. r²SCAN in the DFT code relaxed the atoms without spin, in a cell whose volume the potential had set, and HSE06 was run on the result. A gap lies between a cell's highest filled and lowest empty levels at Γ, so tail and defect states count. The formation energy is from the elements' crystals and O₂ and N₂ molecules, with no correction. The quench is many orders of magnitude faster than any real melt's, and the glass has no hydrogen or pores, so a deposited film may be denser or lighter. This composition may crystallise or unmix when it is really melted.", "check_against_measurements": "None of these values has been checked against measurements.", "atoms_in_the_cell": {"Al": 2, "O": 57, "Si": 12, "Ta": 12}, "shows_crystalline_order": false, "formation_energy_ev_per_atom": -2.943, "r2scan_gap_ev": 3.989, "hse06_gap_ev": 5.122, "relaxation": {"converged": true, "steps": 9, "energy_change_ev": -0.282, "largest_force_left_ev_per_angstrom": 0.026}, "structure_from_the_learned_potential": {"cubic_cell_side_angstrom": 10.914, "positions_angstrom": {"Al": [[3.733, 0.076, 0.307], [10.374, 9.392, 3.416]], "O": [[10.881, 3.774, 9.681], [1.665, 2.944, 4.446], [3.763, 0.622, 4.556], [6.093, 4.731, 2.781], [1.68, 5.734, 4.097], [1.943, 3.485, 0.887], [7.39, 2.926, 1.814], [8.279, 6.119, 2.693], [5.661, 5.338, 8.696], [7.372, 0.909, 6.708], [7.358, 2.912, 5.012], [10.743, 0.054, 7.831], [10.128, 10.618, 10.392], [3.368, 4.134, 9.272], [7.516, 6.574, 5.256], [4.514, 3.121, 4.246], [8.414, 9.997, 8.415], [5.829, 10.249, 8.072], [2.996, 1.249, 10.116], [5.463, 0.324, 0.137], [10.094, 10.49, 2.14], [0.247, 4.017, 6.375], [7.067, 3.606, 10.272], [0.028, 10.383, 4.804], [5.956, 7.939, 6.912], [3.518, 7.305, 2.436], [9.272, 4.667, 0.693], [5.056, 5.676, 6.061], [9.89, 5.779, 4.708], [8.391, 4.993, 8.488], [10.797, 6.041, 7.881], [3.204, 9.382, 0.078], [4.99, 2.884, 0.622], [10.462, 1.933, 0.865], [4.293, 6.964, 10.691], [5.901, 8.018, 1.548], [9.176, 8.268, 3.985], [6.326, 8.217, 9.664], [1.878, 7.438, 9.807], [0.804, 8.341, 2.925], [6.582, 3.313, 7.549], [7.219, 1.258, 9.294], [2.639, 6.211, 7.521], [10.651, 3.789, 2.863], [9.1, 2.825, 7.117], [5.388, 7.544, 4.244], [0.861, 5.75, 1.299], [10.602, 8.56, 8.75], [3.952, 8.498, 8.594], [6.815, 6.091, 0.175], [8.131, 0.716, 0.85], [4.66, 9.654, 3.086], [3.38, 0.678, 1.911], [2.134, 0.978, 6.472], [1.532, 8.765, 6.759], [3.583, 3.399, 6.755], [5.804, 1.152, 2.956]], "Si": [[4.897, 8.104, 2.831], [7.219, 0.141, 8.141], [3.323, 8.107, 10.064], [8.702, 6.755, 4.144], [5.847, 7.364, 0.055], [9.736, 0.458, 0.879], [5.547, 8.681, 8.289], [4.39, 0.311, 3.094], [7.622, 2.505, 6.585], [5.983, 6.939, 5.618], [9.949, 10.015, 8.925], [6.939, 4.328, 8.814]], "Ta": [[10.112, 4.23, 8.055], [4.074, 5.025, 7.603], [0.345, 4.452, 4.537], [6.691, 1.723, 0.165], [6.23, 2.969, 3.487], [7.54, 4.906, 1.425], [1.705, 6.804, 2.538], [3.336, 2.971, 10.696], [3.122, 2.272, 5.297], [0.007, 3.764, 0.899], [1.106, 7.396, 8.086], [0.92, 10.516, 6.387]]}}, "structure_relaxed_by_dft": {"cubic_cell_side_angstrom": 10.914, "positions_angstrom": {"Al": [[3.702, 0.093, 0.183], [10.314, 9.365, 3.442]], "O": [[10.871, 3.741, 9.606], [1.764, 3.048, 4.329], [3.673, 0.691, 4.397], [6.162, 4.732, 2.808], [1.705, 5.816, 4.304], [1.887, 3.426, 0.879], [7.398, 2.907, 1.8], [8.311, 6.073, 2.641], [5.652, 5.356, 8.65], [7.384, 0.902, 6.744], [7.408, 2.879, 5.024], [10.71, 0.052, 7.817], [10.188, 10.633, 10.413], [3.371, 4.198, 9.246], [7.502, 6.467, 5.208], [4.587, 3.136, 4.334], [8.408, 10.016, 8.493], [5.837, 10.206, 8.095], [3.027, 1.292, 9.975], [5.446, 0.305, 0.117], [10.059, 10.464, 2.156], [0.304, 4.008, 6.382], [7.044, 3.611, 10.281], [10.88, 10.321, 4.852], [6.099, 7.902, 6.944], [3.561, 7.335, 2.52], [9.319, 4.648, 0.664], [5.022, 5.736, 6.042], [9.904, 5.779, 4.651], [8.389, 5.006, 8.535], [10.769, 6.088, 7.824], [3.189, 9.391, 10.884], [4.921, 2.867, 0.543], [10.391, 1.922, 0.913], [4.302, 6.965, 10.764], [5.952, 7.997, 1.591], [9.087, 8.248, 3.96], [6.338, 8.211, 9.72], [1.91, 7.377, 9.794], [0.766, 8.311, 3.007], [6.605, 3.337, 7.544], [7.158, 1.292, 9.289], [2.61, 6.207, 7.467], [10.583, 3.699, 2.966], [9.12, 2.83, 7.166], [5.451, 7.698, 4.297], [0.909, 5.715, 1.535], [10.648, 8.584, 8.773], [4.02, 8.367, 8.569], [6.798, 6.052, 0.169], [8.098, 0.636, 0.795], [4.662, 9.731, 2.962], [3.311, 0.716, 1.764], [2.101, 0.993, 6.391], [1.549, 8.791, 6.799], [3.585, 3.401, 6.747], [5.725, 1.25, 2.844]], "Si": [[4.934, 8.172, 2.848], [7.204, 0.139, 8.17], [3.358, 8.066, 10.045], [8.67, 6.717, 4.099], [5.863, 7.349, 0.104], [9.698, 0.425, 0.89], [5.611, 8.623, 8.306], [4.33, 0.381, 2.95], [7.645, 2.497, 6.609], [6.013, 6.948, 5.618], [9.955, 10.027, 8.952], [6.923, 4.346, 8.822]], "Ta": [[10.092, 4.269, 8.065], [4.056, 5.023, 7.566], [0.371, 4.489, 4.595], [6.657, 1.694, 0.175], [6.251, 2.992, 3.514], [7.573, 4.858, 1.38], [1.754, 6.824, 2.705], [3.285, 2.986, 10.637], [3.106, 2.288, 5.266], [10.908, 3.715, 1.093], [1.116, 7.388, 8.094], [0.9, 10.508, 6.398]]}}, "run_times": ["a learned potential's quench at 7 K/ps in LAMMPS, 4 melts to a run, 4 runs (399 to 403 atoms): 3,568 to 4,491 s each on 4 vCPUs (AMD EPYC).", "a learned potential's quench of 6 small cells in LAMMPS (77 atoms): 197 s on 4 vCPUs (AMD EPYC).", "r²SCAN relaxation, 6 runs (77 to 83 atoms): 35 to 134 s each on 16 vCPUs (AMD EPYC, Intel Xeon).", "r²SCAN single point, 6 runs (77 to 83 atoms): 6 to 22 s each on 16 vCPUs (AMD EPYC, Intel Xeon).", "HSE06 single point, 6 runs (77 to 83 atoms): 12 to 58 s each on 16 vCPUs (AMD EPYC, Intel Xeon)."]}